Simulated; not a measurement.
{"formula": "TlCrS2", "space_group": "P2_1/m", "property": "effective masses", "method": {"name": "r²SCAN without spin–orbit coupling or phonons, as the bare bands' conductivity masses, averaged over each edge's carriers at 300 K", "program": "The DFT code and BoltzTraP2 26.3.1", "known_error": "We have no test on magnets, whose masses depend strongly on the functional."}, "notes": ["The layers lie in the ab plane.", "A carrier's mass is the harmonic mean over directions.", "The distance to the next band is the least at one k-point, among the states within 0.1 eV of the edge.", "Spin–orbit coupling on its heavy atoms can change the masses markedly.", "The moments are held in their order, which a real crystal may have lost at 300 K. Another order, even of nearly the same energy, can halve or double a heavy mass.", "The remaining notes are on the crystal's structure and ground state.", "r²SCAN can choose the wrong magnetic order, or give one to a crystal that really has none."], "caution": "The crystal's structure or ground state is in some doubt; see the notes after the results.", "values": {"electron_mass_mₑ": 0.43, "electron_masses_by_direction_mₑ": {"at 16° from [10−1]": 0.31, "along b": 0.44, "along [101]": 0.7}, "electron_mass_within_layers_mₑ": 0.41, "electron_density_of_states_mass_mₑ": 0.58, "effective_density_of_conduction_states_at_300_K_per_cm3": 1.1e+19, "distance_to_the_next_conduction_band_of_its_spin_eV": 0.06, "hole_mass_mₑ": 1.8, "hole_masses_by_direction_mₑ": {"at 15° from the normal to the bc plane": 1.1, "along b": 1.6, "at 15° from c": 4.7}, "hole_mass_within_layers_mₑ": 1.4, "hole_density_of_states_mass_mₑ": 2.2, "effective_density_of_valence_states_at_300_K_per_cm3": 8.3e+19, "distance_to_the_next_valence_band_of_its_spin_eV": 0.19}, "structure": {"cell": {"a": 6.061, "b": 3.582, "c": 7.929, "beta": 90.94}, "sites": [["Tl", "2e", 0.2439, 0.25, 0.4306], ["Cr", "2e", 0.2622, 0.25, 0.9915], ["S", "2e", 0.5869, 0.25, 0.1733], ["S", "2e", 0.9089, 0.25, 0.8447]], "relaxed_in": "r²SCAN", "starting_structure": "a guess, made by putting other elements into another crystal's structure, and relaxing or resizing it with learned potentials"}, "ground_state": {"method": "r²SCAN", "program": "dft", "energy_above_hull_meV_per_atom": 8, "magnetic_order": "antiferromagnetic"}, "notes_on_the_results": {"notes": ["The magnetic cell is twice as large as the crystal's primitive cell. That folds the bands, so the next band can be the same one, brought from another wavevector.", "The remaining notes are on the crystal's structure and ground state.", "The crystal's relaxation began in space group P-3m1 with 4 atoms in the primitive cell, and didn't keep that symmetry.", "Against the structure on which the magnetic orders were first compared, the lowest one's relaxation strains the crystal by up to 1.6% and shifts atoms by up to 0.55 Å.", "Without a U, the gap in r²SCAN of a compound with moments on an open d shell can be several times too narrow."]}, "run_times": {"this_property": ["r²SCAN single point with band energies, 6 runs (16 atoms, 1,000 k-points, spin-polarised): from 1.9 min (bands at 49 k-points) to 3.4 min (bands at 320 k-points) on 16 vCPUs (Intel Xeon), summing to 17 min.", "BoltzTraP2, band interpolation and Boltzmann transport (16 atoms, 12 bands, 807 irreducible k-points): 33 s on 4 vCPUs (AMD EPYC).", "Together these used 4.4 vCPU-hours."]}}